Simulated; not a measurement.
{"property": "ideal tensile strength", "host": "Re", "host_structure": "hcp", "load": "tension along [1 0 -1 0]", "series": ["Ideal strengths of hcp Re", "The ideal strength of hcp crystals in tension along [1 0 -1 0]"], "definition": "The crystal is stretched along [1 0 -1 0], which is z, with its atoms and the other five stresses relaxed. The x axis is along [-1 2 -1 0]. The ideal strength is the first peak of the true stress against the engineering strain, along a path that keeps the cell's periodicity and the symmetry that the load leaves. It is an upper bound for a crystal with no defects, and real ones usually fail far below it.", "method": "r²SCAN, PBEsol and RPBE each relaxed the crystal and followed its own path, in VASP 6.6.1 (a patched build), in a cell of 2 atoms with 13,122 k-points and Methfessel–Paxton smearing of 0.16 eV. All values are from plane waves to 600 eV and the PAW dataset Re_sv_GW (but Re_pv in PBEsol). Stresses were corrected for the basis's Pulay stress. An optimiser of ours relaxed whatever the load's symmetry leaves free, until what was left should change the stress by about 1% or 0.02 GPa, though a point, even the peak, can be some 6% high where the crystal is about to give way. The highest point was then nudged, within that symmetry, and relaxed again more tightly. A fall of under 2% or 0.12 GPa isn't counted as a peak. The peak is the highest calculated point, so its strain can be off by half a step, and its stress can be about 2% low. The runs had no spin, and at the highest stress a start from parallel moments found no lower state. There is no spin–orbit coupling, zero-point motion or temperature.", "known_errors": "On the cases calculated so far, the main method missed its check against published measurements, most of them taken from abstracts or at second hand: the limit in tension should be at least the strength of the best whiskers, nanowires and sheets, and was 2.4 times that at the median of 31 axes. But it was over 10% below in 5, mostly fcc metals along [1 1 0], whose measurements are themselves doubtful. Over all, the order was right in 84% of the pairs whose measurements differ by over 30%. In a sample of cases, a finer k-mesh with less smearing moved most peaks by under 1%, but several metals' by up to 7%. Where a curve pauses, the mesh can also decide whether that pause counts as the first peak, and so change the value severalfold. Single points in a second code, our DFT code, on the same structures gave most peak stresses within 2%, and all over 1 GPa within 6%. A metal's first slope is less certain than its peak. ", "doubts": ["Some of these results are doubtful; see the notes after them."], "peak_stress_GPa": {"r2SCAN": 47.9, "PBEsol": 48.5, "RPBE": 43.5}, "agreement": "The methods span 5 GPa, or 11% of their mean size.", "strain_at_the_peak_percent": {"r2SCAN": 25.0, "PBEsol": 22.5, "RPBE": 22.5}, "how_the_path_ends": {"r2SCAN, PBEsol and RPBE": "The stress passes through a smooth peak."}, "earlier_instability": "Whether a distortion that the path forbids sets in earlier wasn't tested.", "peak_stress_over_modulus_under_this_load_r2SCAN": 0.1, "unstrained_crystal": {"space_group": "P6_3/mmc (194)", "conventional_cell_to_which_the_indices_refer": {"r2SCAN": {"a_ang": 2.756, "c_ang": 4.462, "gamma": 120.0}, "PBEsol": {"a_ang": 2.756, "c_ang": 4.453, "gamma": 120.0}, "RPBE": {"a_ang": 2.783, "c_ang": 4.499, "gamma": 120.0}}, "modulus_under_this_load_from_the_elastic_constants_r2SCAN_GPa": 478, "the_same_from_a_parabola_through_the_path's_first_three_points_r2SCAN_GPa": 481, "structure_r2SCAN": {"cell_ang": [[-1.378, 0.0, 2.387], [2.756, 0.0, 0.0], [0.0, 4.462, 0.0]], "atoms_ang": ["Re 1.378 1.115 0.796", "Re 0.000 3.346 1.591"]}}, "path_r2SCAN": {"columns": ["strain_percent", "stress_GPa", "energy_meV_per_atom", "volume_change_percent", "strain_along_x_percent", "strain_along_y_percent", "the_Re–Re_bond_that_stretches_most_ang"], "rows": ["0.0 | 0.0 | 0.0 | 0.0 | 0.0 | 0.0 | 2.756", "1.0 | 4.65 | 2.1 | 0.4 | -0.4 | -0.2 | 2.775", "2.5 | 11.0 | 12.9 | 1.0 | -0.9 | -0.6 | 2.802", "5.0 | 19.9 | 48.0 | 2.1 | -1.5 | -1.3 | 2.85", "7.5 | 26.3 | 99.2 | 3.1 | -2.1 | -2.0 | 2.899", "10.0 | 31.8 | 162.4 | 4.2 | -2.6 | -2.8 | 2.949", "12.5 | 36.8 | 236.4 | 5.3 | -2.9 | -3.6 | 3.001", "15.0 | 41.4 | 320.1 | 6.6 | -3.1 | -4.3 | 3.053", "17.5 | 44.7 | 411.1 | 7.9 | -3.3 | -5.1 | 3.105", "20.0 | 46.8 | 507.0 | 9.2 | -3.4 | -5.8 | 3.159", "22.5 | 47.7 | 605.2 | 10.5 | -3.4 | -6.7 | 3.213", "25.0 | 47.9 | 703.8 | 11.7 | -3.3 | -7.6 | 3.268", "27.5 | 46.4 | 800.0 | 12.8 | -3.1 | -8.7 | 3.324"]}, "path_PBEsol_strain_percent_and_stress_GPa": "0.0 0.0; 1.0 4.83; 2.5 11.4; 5.0 20.7; 7.5 27.8; 10.0 33.3; 12.5 38.2; 15.0 42.6; 17.5 45.9; 20.0 47.9; 22.5 48.5; 25.0 48.2; 27.5 46.2", "path_RPBE_strain_percent_and_stress_GPa": "0.0 0.0; 1.0 4.33; 2.5 10.3; 5.0 18.6; 7.5 24.9; 10.0 29.9; 12.5 34.4; 15.0 38.3; 17.5 41.2; 20.0 42.9; 22.5 43.5; 25.0 43.4; 27.5 41.6", "at_the_highest_stress_r2SCAN": {"space_group": "Cmcm (63)", "stresses_xx_yy_zz_yz_xz_xy_GPa_tension_positive": [0.01, 0.02, 47.9, 0.0, 0.0, 0.0], "bonds_in_the_cell_with_their_lengths_unstrained_and_here_ang": ["4 Re–Re: 2.76 to 3.27", "2 Re–Re: 2.74 to 2.83", "4 Re–Re: 2.74 to 2.67", "2 Re–Re: 2.76 to 2.66"], "structure": {"cell_ang": [[-1.332, 0.0, 2.984], [2.664, 0.0, 0.0], [0.0, 4.125, 0.0]], "atoms_ang": ["Re 1.332 1.031 0.969", "Re 0.000 3.094 2.015"]}}, "notes_on_the_results": {"doubts": ["In r²SCAN this structure is unstable, or nearly so, even with no load: its lowest phonon is 0.86i THz at q = (0.667, -0.333, 0.5), and its stiffness's least eigenvalue 165 GPa. So the values are those of a crystal that may distort only as far as its cell and symmetry allow.", "The real crystal is stable. "]}, "run_times": ["r²SCAN relaxation of the crystal, in VASP (2 atoms): 520 s on 16 vCPUs (Intel Xeon).", "r²SCAN relaxations along the path, in VASP, 2 runs (2 atoms): 1,354 to 1,609 s each on 16 vCPUs (AMD EPYC, Intel Xeon).", "r²SCAN single point at the peak, and a trial of moments, in VASP (2 atoms): 720 s on 16 vCPUs (Intel Xeon).", "r²SCAN phonons and stiffness of the unstrained crystal, in VASP (36 atoms): 6,871 s on 32 vCPUs (AMD EPYC).", "PBEsol relaxation of the crystal, in VASP (2 atoms): 60 s on 16 vCPUs (AMD EPYC).", "PBEsol relaxations along the path, in VASP (2 atoms): 869 s on 16 vCPUs (AMD EPYC).", "RPBE relaxation of the crystal, in VASP (2 atoms): 86 s on 16 vCPUs (AMD EPYC).", "RPBE relaxations along the path, in VASP (2 atoms): 968 s on 16 vCPUs (AMD EPYC)."]}